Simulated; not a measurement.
{"series": "Adsorption of compounds of Al on TiN(111), with a full layer of F in the places of the next N", "what_changes": "the ligands", "about": "These values are gathered from the members' own records, and the series may have further members that aren't given here. A pair of members is compared in the methods that have both. The methods disagree on it if two put it in opposite orders, each by more than any stated margin, and it's otherwise too close to tell if one is within that margin. Signs are counted likewise. A percentage is null where the mean size is within the margin. Agreement between methods doesn't show that they're right.", "quantities": [{"quantity": "adsorption energy, in eV", "methods_and_checks": ["Plane-wave PAW DFT, with one adsorbate in a periodic slab's cell. A learned potential proposed the poses, r²SCAN+rVV10 relaxed the best, and the other functionals took its lowest structure, which they relaxed again on metals and left as it was elsewhere, so another form may be lower in them. Each value is for the lowest structure found in which the adsorbate stays whole, counted from the clean slab and the free adsorbate, and is negative for binding. A member that reacted in every start, or in effect in its lowest structure, is missing. Reactions weren't searched for and no barrier was calculated, so a member with no remark on a lower product may be only metastable too. Members can also differ in their cell, as each one's coverage shows, and unlike surfaces in their slab's thickness and in how fully they're ended."], "members": [{"member": "AlCl3", "note": "1.1 per nm²; Al bonded to the surface's F at 1.94 Å; counted from the monomer, though its vapour can be largely dimers; the search also met a lower product of a reaction, at -0.90 eV in r²SCAN+rVV10; its class is unchecked against measurements", "r²SCAN+rVV10": -0.79, "rev-vdW-DF2": -0.57, "vdW-DF2": -0.62}, {"member": "AlMe2Cl", "note": "1.1 per nm²; Al bonded to the surface's F at 2.12 Å; counted from the monomer, though its vapour can be largely dimers; its class is unchecked against measurements", "r²SCAN+rVV10": -0.58, "rev-vdW-DF2": -0.44, "vdW-DF2": -0.49}, {"member": "AlMe3", "note": "1.1 per nm²; Al partly bonded to the surface's F at 2.26 Å; counted from the monomer, though its vapour can be largely dimers; its class is unchecked against measurements", "r²SCAN+rVV10": -0.54, "rev-vdW-DF2": -0.42, "vdW-DF2": -0.48}], "agreement": {"margin": 0.05, "all methods": {"on_each_member's_sign": {"agree": 3, "disagree": 0}, "on_each_pair's_order": {"agree": 2, "disagree": 0, "too_close_to_tell": 1}}, "rev-vdW-DF2 against r²SCAN+rVV10": {"on_each_member's_sign": {"agree": 3, "disagree": 0}, "on_each_pair's_order": {"agree": 2, "disagree": 0, "too_close_to_tell": 1}, "mean_difference": 0.16, "mean_absolute_difference_as_percent_of_the_mean_size": 25.1, "mean_absolute_difference_in_changes_between_members_as_percent_of_their_mean_size": 40.0}, "vdW-DF2 against r²SCAN+rVV10": {"on_each_member's_sign": {"agree": 3, "disagree": 0}, "on_each_pair's_order": {"agree": 2, "disagree": 0, "too_close_to_tell": 1}, "mean_difference": 0.107, "mean_absolute_difference_as_percent_of_the_mean_size": 16.8, "mean_absolute_difference_in_changes_between_members_as_percent_of_their_mean_size": 44.0}}}]}